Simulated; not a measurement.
{"material": "R-3m NaInS₂(10-14) on Pnma Ba₅P₄(010)", "family": "junctions of semiconductors and insulators", "design": {"substrate": "Ba5P4", "film": "NaInS2", "fit": 1}, "method": "Our DFT code. r²SCAN+rVV10 with PAW at 480 eV and a dipole correction, on two stoichiometric slabs that meet at one interface, in vacuum. A metal's slab is about 12 Å thick, and another's about 18 to 22 Å, or less in the densest crystals. The learned potential PET-MAD, with D3, thins the strained film, relaxes each slab's far face, and searches the placings of a few stored endings. It moves a magnetic metal, and some other magnets, only as a whole, and those thin as a usual metal does. For up to three pairs of endings, DFT then relaxes up to 6 Å on each side of the interface, with the rest of the film rigid, and the same atoms of each slab alone. The values are those of the pair with the highest work of separation less the cost of its two cuts, which is the potential's less what the bare slabs gain in DFT. Band edges are the unstrained bulk crystals' in HSE06, plus spin–orbit shifts from r²SCAN in VASP where an element is as heavy as Cu (in a magnet, only with Se, Br, Te or I). They are lined up by the atoms' potentials in each slab's middle, and followed to the interface along any field there. Where a metal's carriers enter r²SCAN's own bands, they are read just behind the relaxed atoms. The crystals were relaxed once beforehand in VASP's r²SCAN+rVV10, and PET-MAD ranked their faces.", "check_against_measurements": {"summary": "The valence offsets were compared with published measurements on 103 pairs, whatever face was measured, and the conduction offsets on 40, many of them derived from measured gaps. They were 0.91 and 0.93 eV off (root mean square). Half of the valence offsets were within 0.38 eV, but 19 missed by over 1 eV, and the worst by 3.9 eV. Sorted afterwards, those with a face that is said to be made neutral by a partly filled plane, or with a warning of a field, did no better than predicting no change, and those with a gap of over 6 eV were about 1.2 eV off. The work and the dipole are unchecked. About a fifth of the library was added after this comparison: most of its magnets, ordered alloys and semimetals, every crystal of over 24 atoms, and those with Pr, Nd or a noble gas.", "properties": {"valence offset": {"bar": "missed, with a mean error in a change of 0.92 eV, against a bar of 0.35 and 1.76 for predicting no change", "least_change_taken_as_resolved": "0.95 eV"}, "conduction offset": {"bar": "missed, with a mean error in a change of 0.70 eV, against a bar of 0.35 and 1.42 for predicting no change", "least_change_taken_as_resolved": "0.95 eV"}}}, "known_limit": "Our DFT code often warns that a k-mesh, which is shifted off Γ, lacks the crystal's symmetry. For 107 bulk crystals with that warning, the HSE06 gaps were within 0.1 eV of VASP's. Its effect on the slabs is untested.", "no_result": "The band edges of bulk Ba₅P₄ couldn't be calculated, so no DFT was run on the interface. The electrons did not reach self-consistency.", "run_times": ["structure search with the learned potential PET-MAD and D3 (248 atoms): 292 s on 16 vCPUs (AMD EPYC).", "r²SCAN+rVV10 potentials and edges of a bulk crystal in our DFT code, 2 runs (4 to 36 atoms): 4 to 35 s each on 16 vCPUs (AMD EPYC, Intel Xeon).", "HSE06 band edges of a bulk crystal in our DFT code (36 atoms): 22 s on 60 vCPUs (AMD EPYC).", "HSE06 band edges of a bulk crystal in our DFT code (4 atoms): 7 s on 16 vCPUs (AMD EPYC)."]}